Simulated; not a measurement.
{"series": "Wet etching by H₂O₂ with HCl, as an oxidant, with 3 further water molecules: Si–Si bonds of a centre with H in cages cut from silicon", "what_changes": "the site", "about": "These values are gathered from the members' own records, and the series may have further members that aren't given here. A pair of members is compared in the methods that have both. The methods disagree on it if two put it in opposite orders, each by more than any stated margin, and it's otherwise too close to tell if one is within that margin. Signs are counted likewise. A percentage is null where the mean size is within the margin. Agreement between methods doesn't show that they're right.", "quantities": [{"quantity": "the free-energy barrier at 25 °C, in kJ/mol, as the largest rise from the separate reactants, their complex or an intermediate", "methods_and_checks": ["Each cluster is a free molecule, whose name gives the bond that breaks after a dash, or as atoms 1 and 2 of its SMILES, and one step's rate isn't a film's etch rate. The functionals' values are def2-TZVPD single points by PySCF 2.15.1, in SMD water unless another continuum is named, on B3LYP-D4's structures, which a learned potential proposed, and with B3LYP-D4's vibrations. Any CCSD(T) is Psi4 1.11's DLPNO, with MP2's correction to the basis limit and ωB97M-V's solvation. The separate reactants are the cluster alone, and the etchant with its waters, each at 1 mol/L but for water, which is pure. Every method's barrier is along the path whose top is the lowest found by ωB97M-V, though it may start from a minimum beside that path, and every method's highest free energy is on that same path, which needn't be the lowest by the other methods. These calculations missed their check against measurements. ωB97M-V's barriers are 13 kJ/mol (17%) off on average for molecules in water, and order 49 of 53 clearly different pairs rightly, but its differences are about as far off as the measured ones are large. Against films' etch rates it's 27 kJ/mol (30%) off for Si, Ge and their compounds, and 44 (54%) too low for metals' oxides. It orders only 24 of 35 clear pairs of films rightly, and wrongly makes nitride faster than silica in dilute HF, and Ge slower than Si in H₂O₂.", "In our oxidations by peroxides, ωB97M-V is on average 14 kJ/mol (about 12% of the barrier) above CCSD(T) at 100 highest saddles whose O–O is over 1.7 Å, by up to 49, but on average level with it at 292 shorter ones. So a barrier with a long O–O is probably too high, and its choice between two mechanisms with unlike O–O lengths is unreliable.", "The products' complex is the lowest oxidised form that was found, which may lie further steps beyond the last saddle.", "The etchant's parts start together, and the cost of bringing them together from a dilute bath is left out."], "members": [{"member": "SiH–Si at a corner of a ten-atom cage cut from silicon and capped with H, as on a (111) face", "note": "Oxidation in one step. Its zero leaves out the coming together of Cl⁻, H₃O⁺ and H₂O₂ from a dilute bath, whose free energy is +42 kJ/mol by ωB97M-V at 1 mol/L, from three waters round each. Its record lists a doubt.", "ωB97M-V": 131.4, "PBE0-D3(BJ)": 128.3, "r²SCAN-D4": 103.8, "LC-ωPBE-D3(BJ)": 149.9, "ωB97M-V in C-PCM": 141.5}, {"member": "SiH₂–Si on an edge of a ten-atom cage cut from silicon and capped with H, as on a (100) face", "note": "Oxidation in one step. Its zero leaves out the coming together of Cl⁻, H₃O⁺ and H₂O₂ from a dilute bath, whose free energy is +42 kJ/mol by ωB97M-V at 1 mol/L, from three waters round each. Its record lists a doubt.", "ωB97M-V": 130.4, "PBE0-D3(BJ)": 127.0, "r²SCAN-D4": 102.2, "LC-ωPBE-D3(BJ)": 148.9, "ωB97M-V in C-PCM": 140.5}], "agreement": {"margin": 4.0, "all methods": {"on_each_member's_sign": {"agree": 2, "disagree": 0}, "on_each_pair's_order": {"agree": 0, "disagree": 0, "too_close_to_tell": 1}}, "PBE0-D3(BJ) against ωB97M-V": {"on_each_member's_sign": {"agree": 2, "disagree": 0}, "on_each_pair's_order": {"agree": 0, "disagree": 0, "too_close_to_tell": 1}, "mean_difference": -3.25, "mean_absolute_difference_as_percent_of_the_mean_size": 2.5, "mean_absolute_difference_in_changes_between_members_as_percent_of_their_mean_size": null}, "r²SCAN-D4 against ωB97M-V": {"on_each_member's_sign": {"agree": 2, "disagree": 0}, "on_each_pair's_order": {"agree": 0, "disagree": 0, "too_close_to_tell": 1}, "mean_difference": -27.9, "mean_absolute_difference_as_percent_of_the_mean_size": 21.3, "mean_absolute_difference_in_changes_between_members_as_percent_of_their_mean_size": null}, "LC-ωPBE-D3(BJ) against ωB97M-V": {"on_each_member's_sign": {"agree": 2, "disagree": 0}, "on_each_pair's_order": {"agree": 0, "disagree": 0, "too_close_to_tell": 1}, "mean_difference": 18.5, "mean_absolute_difference_as_percent_of_the_mean_size": 14.1, "mean_absolute_difference_in_changes_between_members_as_percent_of_their_mean_size": null}, "ωB97M-V in C-PCM against ωB97M-V": {"on_each_member's_sign": {"agree": 2, "disagree": 0}, "on_each_pair's_order": {"agree": 0, "disagree": 0, "too_close_to_tell": 1}, "mean_difference": 10.1, "mean_absolute_difference_as_percent_of_the_mean_size": 7.7, "mean_absolute_difference_in_changes_between_members_as_percent_of_their_mean_size": null}}}, {"quantity": "the path's highest free energy above the separate reactants at 25 °C, in kJ/mol", "methods_and_checks": ["Each cluster is a free molecule, whose name gives the bond that breaks after a dash, or as atoms 1 and 2 of its SMILES, and one step's rate isn't a film's etch rate. The functionals' values are def2-TZVPD single points by PySCF 2.15.1, in SMD water unless another continuum is named, on B3LYP-D4's structures, which a learned potential proposed, and with B3LYP-D4's vibrations. Any CCSD(T) is Psi4 1.11's DLPNO, with MP2's correction to the basis limit and ωB97M-V's solvation. The separate reactants are the cluster alone, and the etchant with its waters, each at 1 mol/L but for water, which is pure. Every method's barrier is along the path whose top is the lowest found by ωB97M-V, though it may start from a minimum beside that path, and every method's highest free energy is on that same path, which needn't be the lowest by the other methods. These calculations missed their check against measurements. ωB97M-V's barriers are 13 kJ/mol (17%) off on average for molecules in water, and order 49 of 53 clearly different pairs rightly, but its differences are about as far off as the measured ones are large. Against films' etch rates it's 27 kJ/mol (30%) off for Si, Ge and their compounds, and 44 (54%) too low for metals' oxides. It orders only 24 of 35 clear pairs of films rightly, and wrongly makes nitride faster than silica in dilute HF, and Ge slower than Si in H₂O₂.", "In our oxidations by peroxides, ωB97M-V is on average 14 kJ/mol (about 12% of the barrier) above CCSD(T) at 100 highest saddles whose O–O is over 1.7 Å, by up to 49, but on average level with it at 292 shorter ones. So a barrier with a long O–O is probably too high, and its choice between two mechanisms with unlike O–O lengths is unreliable.", "The products' complex is the lowest oxidised form that was found, which may lie further steps beyond the last saddle.", "The etchant's parts start together, and the cost of bringing them together from a dilute bath is left out."], "members": [{"member": "SiH–Si at a corner of a ten-atom cage cut from silicon and capped with H, as on a (111) face", "ωB97M-V": 131.4, "PBE0-D3(BJ)": 128.3, "r²SCAN-D4": 103.8, "LC-ωPBE-D3(BJ)": 149.9, "ωB97M-V in C-PCM": 141.5}, {"member": "SiH₂–Si on an edge of a ten-atom cage cut from silicon and capped with H, as on a (100) face", "ωB97M-V": 130.4, "PBE0-D3(BJ)": 127.0, "r²SCAN-D4": 102.2, "LC-ωPBE-D3(BJ)": 148.9, "ωB97M-V in C-PCM": 140.5}], "agreement": {"margin": 4.0, "all methods": {"on_each_member's_sign": {"agree": 2, "disagree": 0}, "on_each_pair's_order": {"agree": 0, "disagree": 0, "too_close_to_tell": 1}}, "PBE0-D3(BJ) against ωB97M-V": {"on_each_member's_sign": {"agree": 2, "disagree": 0}, "on_each_pair's_order": {"agree": 0, "disagree": 0, "too_close_to_tell": 1}, "mean_difference": -3.25, "mean_absolute_difference_as_percent_of_the_mean_size": 2.5, "mean_absolute_difference_in_changes_between_members_as_percent_of_their_mean_size": null}, "r²SCAN-D4 against ωB97M-V": {"on_each_member's_sign": {"agree": 2, "disagree": 0}, "on_each_pair's_order": {"agree": 0, "disagree": 0, "too_close_to_tell": 1}, "mean_difference": -27.9, "mean_absolute_difference_as_percent_of_the_mean_size": 21.3, "mean_absolute_difference_in_changes_between_members_as_percent_of_their_mean_size": null}, "LC-ωPBE-D3(BJ) against ωB97M-V": {"on_each_member's_sign": {"agree": 2, "disagree": 0}, "on_each_pair's_order": {"agree": 0, "disagree": 0, "too_close_to_tell": 1}, "mean_difference": 18.5, "mean_absolute_difference_as_percent_of_the_mean_size": 14.1, "mean_absolute_difference_in_changes_between_members_as_percent_of_their_mean_size": null}, "ωB97M-V in C-PCM against ωB97M-V": {"on_each_member's_sign": {"agree": 2, "disagree": 0}, "on_each_pair's_order": {"agree": 0, "disagree": 0, "too_close_to_tell": 1}, "mean_difference": 10.1, "mean_absolute_difference_as_percent_of_the_mean_size": 7.7, "mean_absolute_difference_in_changes_between_members_as_percent_of_their_mean_size": null}}}]}